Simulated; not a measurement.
{"formula": "Sr3Pd2O6", "space_group": "C2/c", "property": "elastic stiffness", "method": {"name": "r²SCAN, from the stresses under strains of about 1% with the atoms relaxed, at 0 K", "program": "dft", "known_error": "In our tests of r²SCAN on semiconductors and insulators without moments, the bulk modulus was typically 6% from the measured one (167 crystals), and the shear modulus 4%, mostly too high (57)."}, "notes": ["The constants are the independent ones, in Voigt's notation, with x along a and y in the plane of a and b.", "The first three moduli are a polycrystal's, as Hill's means of Reuss's and Voigt's bounds, and they give the sound speeds and the Debye temperature. The hydrostatic bulk modulus is a single crystal's, in the limit of zero pressure. The minimum conductivity is Cahill's estimate of what vibrations alone would carry in the same solid fully disordered, at high temperature, and isn't the crystal's.", "An elastically stable crystal can still have unstable vibrations.", "The remaining notes are on the crystal's structure and ground state.", "In our tests on compounds of Rh, Ir, Pd, Pt or Au with oxygen or a halogen, the gap in r²SCAN was typically 30 to 50% narrower than HSE06's, which may itself be too wide."], "values": {"bulk_modulus_GPa": 107, "shear_modulus_GPa": 53.2, "young_modulus_GPa": 137, "poisson_ratio": 0.29, "elastically_stable": true, "elastic_constants_GPa": {"C11": 169, "C12": 81.2, "C13": 82.4, "C22": 158, "C23": 60.6, "C33": 198, "C44": 54.6, "C55": 65.8, "C66": 51.1, "C15": 11.1, "C25": 0.6, "C35": -1.9, "C46": -2.4}, "density_g_per_cm3": 6.12, "hydrostatic_bulk_modulus_GPa": 107, "bulk_modulus_bounds_GPa": [107, 108], "shear_modulus_bounds_GPa": [52.2, 54.3], "universal_anisotropy_index": 0.21, "bulk_over_shear_modulus": 2.02, "young_moduli_along_x_y_z_GPa": [110, 116, 153], "linear_compressibilities_along_x_y_z_per_TPa": [2.77, 3.88, 2.71], "longitudinal_sound_speed_km_per_s": 5.4, "transverse_sound_speed_km_per_s": 2.95, "mean_sound_speed_km_per_s": 3.29, "debye_temperature_K": 405, "minimum_lattice_thermal_conductivity_W_per_m_K": 1.1}, "structure": {"cell": {"a": 9.382, "b": 9.823, "c": 6.738, "beta": 90.57}, "sites": [["Sr", "4e", 0, 0.0964, 0.25], ["Sr", "8f", 0.1849, 0.4254, 0.3735], ["Pd", "4c", 0.25, 0.25, 0], ["Pd", "4e", 0, 0.6836, 0.25], ["O", "8f", 0.0555, 0.331, 0.0436], ["O", "8f", 0.1532, 0.07, 0.933], ["O", "8f", 0.2168, 0.3158, 0.7187]], "relaxed_in": "r²SCAN", "starting_structure": "a guess, made by putting other elements into another crystal's structure, and relaxing or resizing it with learned potentials"}, "ground_state": {"method": "r²SCAN", "program": "dft", "energy_above_hull_meV_per_atom": 0, "magnetic_order": "none"}, "run_times": {"this_property": ["r²SCAN relaxation in a fixed cell for the elastic constants, 9 runs (22 atoms, 54 k-points): from 12 s (2 steps) to 27 s (5 steps) on 16 vCPUs (AMD EPYC), summing to 2.9 min."]}}